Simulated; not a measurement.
{"film": "amorphous Ga–Zn oxide (Ga:Zn = 2:1)", "defect": "one H in an oxygen vacancy", "series": "Single H atoms in oxygen vacancies in amorphous Ga–Zn oxide (Ga:Zn = 2:1), from site to site", "method": "Plane-wave PAW DFT in our DFT code, at the one k-point (¼, ¼, ¼) and at the film's own fixed lattice. r²SCAN found the structures, with the middle of a smooth cutoff at 330 eV in the searches and then at 540 eV. HSE06, DD-PBE0 and HISS are single points at those structures, at 510 eV. DD-PBE0 has 1/ε∞ = 0.313 of exact exchange, by the film's calculated ε∞, and HISS is a double range-separated hybrid. An even number of electrons was relaxed without spin, and then tested for a lower magnetic state in r²SCAN, but in the hybrids only at saddles with a narrow gap. \"HSE06, relaxed\" is no single point, but has each structure converged again in HSE06. At each charge DFT relaxed starting structures about the site, and for a full shell that stayed there a learned potential proposed more. The lowest form at the site was taken, which needn't be the lowest in the cell. Where hops were searched, it then settled, step by step, into any lower minimum that it reaches with its electrons kept, either over less than 0.2 eV or, if that minimum is no hop away, by a way no higher than its lowest hop. Values are for the settled form unless they say otherwise. Only forms with the H on metal were searched, and a hydroxyl beside trapped electrons may lie lower. Further electrons count as the defect's if a metal within 4.2 Å of the H has a good share of them, so their trap may be a new bond beside it. Some starts at −1 moved metals or an O by 1 to 3 Å to make room for one, and how fast such a form arises is unknown. The learned potential followed up only the first round of those starts, and only where that gave a new or lower form. A hop moves an O or H by over 1.5 Å to another site, or changes what an H is bonded to. It keeps any trapped electrons at every minimum and saddle on its way, and in r²SCAN has a barrier back of at least 0.15 eV. Its barrier is r²SCAN's highest saddle over the start, with no zero-point energy or correction for images. Where it has several, those within 0.1 eV of that one were tested too, and some lower ones, as where its prefactor is large. Its rate adds the waiting time over any of them that lengthens the wait by a quarter or more in some method. An untested one may still be the slowest. A rate is along that one way, and counts no time in any minimum but the start. A hop's end may fall further. A single hop may be undone, so these aren't the activation energies of diffusion. Climbing-image nudged elastic bands (NEBs) ran towards the likeliest neighbouring minima. A saddle was sought at each hump, and any that converged was relaxed down both sides, until saddles, or NEBs with no hump, joined the two ends, or a few rounds had run. The lowest hops found are given, with each sort of end in turn. Rates are from harmonic transition-state theory with quantum modes and no thermal expansion, times Skodje and Truhlar's tunnelling factor for a parabolic barrier. A prefactor is one saddle's rate divided by exp(−barrier/kT), so it includes the zero-point energy, which the barrier leaves out. Every method's rate has r²SCAN's prefactor, in which any other mode within 15 cm⁻¹ of zero counts as 15. The modes are the whole cell's, at the lower cutoff. Structures and charges are r²SCAN's. In, Ga and Zn count as bonded to O within 2.65, 2.35 and 2.5 Å, and to H within 2.45, 2.2 and 2.25. A bond to O is broken or made if it passes that by 0.15 Å on both sides. Coordinates are in Å from the O, the vacant site, the H or the middle of two H.", "film's_making": "The film is modelled by 8 cubic, periodic and stoichiometric cells of 168 atoms, with no surface and no hydrogen of their own. A learned potential cooled each from a melt, at 10 K/ps from 1,900 to 700 K, at no pressure. r²SCAN relaxed the cells to zero pressure, though a cube keeps a shear stress of about 1 GPa, and aged them: it put a vacancy (neutral, and +2) or a proton at each O, or a hydride beside each metal atom, relaxed, undid that and relaxed again, and kept any form that was over 0.04 eV lower with no O–O or metal–metal bond. A wider search can still find lower ones. A sputtered or ALD film isn't made so, and its structure may differ.", "known_errors": "At 34 sites r²SCAN's search was repeated with twice the effort and another seed. Of their 50 lowest barriers, 37 stayed within 0.05 eV. The rest moved by a median of 24%, and three several-fold, mostly as the defect began in another form. At the full cutoff and with opposite finite differences, 12 hops' r²SCAN prefactors moved by 0.08 of a decade (root mean square; 20%), but the harmonic approximation itself wasn't tested. Converged again in cells eight times as large, in r²SCAN at the lower cutoff, 61 barriers moved by 0.10 eV (root mean square; 12% of their mean), and most where the defect rearranges the film widely. Nine more had saddles whose filled level lay over r²SCAN's conduction edge or within 0.3 eV of it, and at least four of those ionised. Even with their electrons kept at the defect, the nine fell by 25% on average (17% in HSE06 at those structures), and two by over 75%. At the same structures, 31 r²SCAN barriers differed in VASP by 0.05 eV (root mean square; 6%). Against the RPA at the same structures, 36 barriers of defects with H were on average 12% lower in r²SCAN, and 7 to 8% in HSE06 and DD-PBE0, while HISS's scattered by 12%. For 24 of bare vacancies, the root mean square difference was 5% in HSE06 and DD-PBE0, 10% in r²SCAN and 14% in HISS.", "lab_check": "We found no measured barrier or rate that is known to be this defect's, so these values are unchecked. Models of films' anneals and transistors' drift that were built on like calculations have missed their tests against measurements.", "cell": {"atoms": "Ga48 Zn24 O96", "side_Å": 12.69, "film's_density_g/cm³": 5.08}, "site": "cell 3, site 93 (Ga2Zn2), an O that was chosen at random, apart from its cell's others", "charges": [{"charge": "+1", "start": {"vacant_O_site_in_the_perfect_film": {"its_metals_(and_how_many_O_each_has)": "Ga at 1.85 Å (4 O), Ga at 2.03 Å (5 O), Zn at 2.12 Å (5 O), Zn at 2.15 Å (5 O)", "Bader_charge_e": -1.31, "electron's_potential_energy_over_the_mean_at_O_eV": 0.14}, "hydrogen_is": "H on metal", "hydrogen": [{"nearest_O_Å": 2.659, "its_metals": "Ga at 1.60 Å (3 O), Zn at 1.91 Å (3 O)", "Bader_charge_e": -0.44}]}, "search": "57 relaxations at neighbouring places, 50 NEBs and 66 saddles", "hops": [{"hop": "from H on metal to a hydroxyl", "saddles_on_the_way": 6, "H_moves_Å": [1.46], "film's_change": {"furthest_move": "O by 1.48 Å", "move_over_0.5_Å": "3 O, 1 Ga and 2 Zn", "bonds_broken": "3 Ga–O and 2 Zn–O", "bonds_made": "3 Ga–O and 5 Zn–O"}, "saddle": {"its_unstable_mode_moves_most": "H", "hydrogen": [{"nearest_O_Å": 1.279, "next_O_Å": 2.66, "between_those_O_Å": 3.17, "nearest_O's_metals": "Ga at 1.91 Å (4 O), Zn at 1.99 Å (4 O), Ga at 2.20 Å (5 O)", "Bader_charge_e": 0.13}], "atoms_within_3.5_Å_of_the_moving_H_xyz": "H 0.00 0.00 0.00; O 1.15 -0.02 0.56; Ga -1.40 1.01 -0.74; Zn -1.04 -1.69 0.96; Zn 1.61 1.52 -0.61; O -0.23 2.57 -0.65; O -0.69 -2.53 -0.84; Ga 0.03 -1.63 -2.29; Ga 2.13 -1.58 1.06; O -1.32 -0.54 2.51; O -0.37 1.94 2.11; Ga 0.98 0.61 2.67; O 0.76 -2.87 1.34; O -3.04 1.10 0.53; O 1.89 -1.78 -2.10; O -0.23 -0.21 -3.44", "imaginary_wavenumber_cm⁻¹": 1246}, "end": {"hydrogen_is": "a hydroxyl", "hydrogen": [{"nearest_O_Å": 0.99, "next_O_Å": 2.64, "between_those_O_Å": 3.38, "nearest_O's_metals": "Ga at 1.88 Å (4 O), Zn at 1.99 Å (4 O)", "Bader_charge_e": 0.51}], "trapped_electrons": {"of_the_highest_filled_level": "Ga with 3 O has 26% (and gains 0.88 e), Ga with 4 O has 7% (and gains 0.23 e)", "closest_of_those_metals": "Ga–Ga at 2.97 Å, against 3.45 in the perfect film"}}, "end_over_the_start_eV": {"r²SCAN": 1.14, "HSE06": 1.11, "DD-PBE0": 1.17, "HISS": 1.31, "HSE06, relaxed": 1.09}, "barrier_eV": {"r²SCAN": 1.42, "HSE06": 1.49, "DD-PBE0": 1.57, "HISS": 1.75, "HSE06, relaxed": 1.48}, "barrier's_range_across_methods": {"eV": 0.33, "percent_of_their_mean": 21}, "zero-point_change_eV": -0.09, "rates": {"100 °C": {"prefactor_THz": 210.0, "log10_of_the_rate_per_second": {"r²SCAN": -4.9, "HSE06": -5.8, "DD-PBE0": -6.9, "HISS": -9.3, "HSE06, relaxed": -5.7}, "range_in_decades": 4.4, "H's_rate_over_D's": 3.5}, "250 °C": {"prefactor_THz": 70.0, "log10_of_the_rate_per_second": {"r²SCAN": 0.2, "HSE06": -0.5, "DD-PBE0": -1.3, "HISS": -3.0, "HSE06, relaxed": -0.5}, "range_in_decades": 3.1, "H's_rate_over_D's": 2.2}, "400 °C": {"prefactor_THz": 45.0, "log10_of_the_rate_per_second": {"r²SCAN": 3.0, "HSE06": 2.5, "DD-PBE0": 1.9, "HISS": 0.6, "HSE06, relaxed": 2.5}, "range_in_decades": 2.4, "H's_rate_over_D's": 1.9}}}, {"hop": "from H on metal to a hydroxyl", "saddles_on_the_way": 3, "H_moves_Å": [3.16], "film's_change": {"furthest_move": "Ga by 1.48 Å", "move_over_0.5_Å": "1 Ga, 2 O and 1 Zn", "bonds_broken": "1 Ga–O and 2 Zn–O", "bonds_made": "1 Ga–O and 1 Zn–O"}, "saddle": {"its_unstable_mode_moves_most": "H", "hydrogen": [{"nearest_O_Å": 1.242, "next_O_Å": 2.58, "between_those_O_Å": 2.7, "nearest_O's_metals": "Ga at 1.85 Å (4 O), Zn at 2.09 Å (4 O), Zn at 2.13 Å (6 O)", "Bader_charge_e": 0.16}], "atoms_within_3.5_Å_of_the_moving_H_xyz": "H 0.00 0.00 0.00; O 0.22 -1.21 -0.18; Ga -0.28 1.83 0.03; Zn 0.26 -0.88 1.89; Ga 1.25 -0.79 -1.65; O -2.45 -0.82 0.04; Zn -1.43 -2.51 0.13; O -1.35 2.14 -1.48; O 0.96 0.59 -2.81; O -1.90 1.94 1.36; Zn -2.60 -0.80 -1.84; Ga -3.06 0.37 1.21; O -0.18 0.36 3.31; O 2.66 0.82 1.88; Ga -0.66 1.40 -3.02; O 1.88 -2.03 2.01; O 0.97 3.28 0.20; O -1.12 -2.27 2.35; O 3.06 -0.99 -1.30; Zn 2.73 2.14 0.39", "imaginary_wavenumber_cm⁻¹": 1133}, "end": {"hydrogen_is": "a hydroxyl", "hydrogen": [{"nearest_O_Å": 0.984, "next_O_Å": 1.74, "between_those_O_Å": 2.53, "nearest_O's_metals": "Ga at 1.84 Å (4 O), Zn at 2.13 Å (5 O)", "Bader_charge_e": 0.59}], "trapped_electrons": {"of_the_highest_filled_level": "Ga with 3 O has 23% (and gains 0.78 e), Zn with 3 O has 18% (and gains 0.39 e)", "closest_of_those_metals": "Ga–Zn at 2.52 Å, against 3.35 in the perfect film"}}, "end_over_the_start_eV": {"r²SCAN": 1.03, "HSE06": 0.89, "DD-PBE0": 0.89, "HISS": 0.87, "HSE06, relaxed": 0.88}, "barrier_eV": {"r²SCAN": 1.43, "HSE06": 1.44, "DD-PBE0": 1.49, "HISS": 1.55, "HSE06, relaxed": 1.43}, "barrier's_range_across_methods": {"eV": 0.12, "percent_of_their_mean": 8}, "zero-point_change_eV": -0.08, "rates": {"100 °C": {"prefactor_THz": 1300.0, "log10_of_the_rate_per_second": {"r²SCAN": -4.2, "HSE06": -4.3, "DD-PBE0": -5.0, "HISS": -5.9, "HSE06, relaxed": -4.2}, "range_in_decades": 1.7, "H's_rate_over_D's": 3.3}, "250 °C": {"prefactor_THz": 540.0, "log10_of_the_rate_per_second": {"r²SCAN": 1.0, "HSE06": 0.9, "DD-PBE0": 0.4, "HISS": -0.2, "HSE06, relaxed": 0.9}, "range_in_decades": 1.2, "H's_rate_over_D's": 2.1}, "400 °C": {"prefactor_THz": 380.0, "log10_of_the_rate_per_second": {"r²SCAN": 3.9, "HSE06": 3.8, "DD-PBE0": 3.5, "HISS": 3.0, "HSE06, relaxed": 3.9}, "range_in_decades": 0.9, "H's_rate_over_D's": 1.8}}}, {"hop": "H moves among the metals", "saddles_on_the_way": 1, "H_moves_Å": [3.51], "film's_change": {"furthest_move": "O by 1.25 Å", "move_over_0.5_Å": "1 O and 1 Ga", "bonds_made": "2 Ga–O and 1 Zn–O"}, "saddle": {"its_unstable_mode_moves_most": "H", "hydrogen": [{"nearest_O_Å": 2.355, "its_metals": "Ga at 1.59 Å (4 O)", "Bader_charge_e": -0.41}], "atoms_within_3.5_Å_of_the_moving_H_xyz": "H 0.00 0.00 0.00; Ga 1.34 -0.75 -0.43; O 0.91 -1.85 1.13; O 1.41 0.94 -1.64; Zn -2.09 -0.82 -0.78; O -0.92 2.08 -0.85; O -2.03 -0.93 1.11; Ga 0.80 2.41 -0.40; Ga -0.28 1.15 -2.43; O -1.56 -0.12 -2.55; Zn -0.99 -2.57 1.31; O 1.54 -1.98 -1.84; Zn 0.68 -0.98 2.93; O 3.26 -0.91 -0.24; O -1.60 1.80 2.49", "imaginary_wavenumber_cm⁻¹": 303}, "end": {"hydrogen_is": "H on metal", "hydrogen": [{"nearest_O_Å": 2.371, "its_metals": "Ga at 1.65 Å (4 O), Zn at 1.82 Å (4 O)", "Bader_charge_e": -0.48}]}, "end_over_the_start_eV": {"r²SCAN": 1.29, "HSE06": 1.29, "DD-PBE0": 1.29, "HISS": 1.36, "HSE06, relaxed": 1.29}, "barrier_eV": {"r²SCAN": 1.53, "HSE06": 1.52, "DD-PBE0": 1.53, "HISS": 1.63, "HSE06, relaxed": 1.52}, "barrier's_range_across_methods": {"eV": 0.11, "percent_of_their_mean": 7}, "zero-point_change_eV": -0.01, "rates": {"100 °C": {"prefactor_THz": 4.6, "log10_of_the_rate_per_second": {"r²SCAN": -7.9, "HSE06": -7.9, "DD-PBE0": -8.0, "HISS": -9.4, "HSE06, relaxed": -7.9}, "range_in_decades": 1.5, "H's_rate_over_D's": 1.3}, "250 °C": {"prefactor_THz": 4.5, "log10_of_the_rate_per_second": {"r²SCAN": -2.0, "HSE06": -2.0, "DD-PBE0": -2.1, "HISS": -3.1, "HSE06, relaxed": -2.0}, "range_in_decades": 1.1, "H's_rate_over_D's": 1.3}, "400 °C": {"prefactor_THz": 4.5, "log10_of_the_rate_per_second": {"r²SCAN": 1.2, "HSE06": 1.3, "DD-PBE0": 1.2, "HISS": 0.4, "HSE06, relaxed": 1.2}, "range_in_decades": 0.8, "H's_rate_over_D's": 1.3}}}]}], "note_on_the_runs": "A run of rough relaxations has up to four, with the time of all and the steps of the longest.", "run_times": ["rough r²SCAN relaxations of a search, in our DFT code, 18 runs (168 atoms): 539 to 2,030 s each on 4 vCPUs (AMD EPYC, Intel Xeon).", "rough r²SCAN bands, with their saddles and descents, in our DFT code, 35 runs (168 atoms): 278 to 5,744 s each on 4 vCPUs (AMD EPYC, Intel Xeon).", "rough r²SCAN bands, with their saddles and descents, in our DFT code, 15 runs (168 atoms): 17 to 74 s each on one H100.", "r²SCAN saddle search and single point, in our DFT code, 3 runs (168 atoms): 219 to 601 s each on 8 vCPUs (AMD EPYC, Intel Xeon).", "single points in HSE06, DD-PBE0, HISS, with the search for lower states, in our DFT code, 6 runs (168 atoms): 40 to 63 s each on one H100.", "HSE06 saddle search and single point, in our DFT code, 3 runs (168 atoms): 26 to 30 s each on one H100.", "r²SCAN relaxation and single point, in our DFT code, 3 runs (168 atoms): 260 to 665 s each on 8 vCPUs (Intel Xeon).", "HSE06 relaxation and single point, in our DFT code, 3 runs (168 atoms): 24 to 31 s each on one H100.", "the whole cell's rough r²SCAN force constants, by finite differences, in our DFT code, 4 runs (168 atoms): 155 to 190 s each on one H100."]}